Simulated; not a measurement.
{"series": "Pairs of Sr on a site of Zr with a defect on a site of Zr in monoclinic ZrO2, at the charge -1", "what_changes": "the partner", "about": "These values are gathered from the members' own records, and the series may have further members that aren't given here. A pair of members is compared in the methods that have both. The methods disagree on it if two put it in opposite orders, each by more than any stated margin, and it's otherwise too close to tell if one is within that margin. Signs are counted likewise. A percentage is null where the mean size is within the margin. Agreement between methods doesn't show that they're right.", "quantities": [{"quantity": "the relaxation volume with the Fermi level tied to the valence band's edge, in Å³", "methods_and_checks": ["Plane-wave PAW DFT, from supercells' stresses, with each method on its own lattice. Against measurements, and as a share of their mean size, HSE06 missed the volumes of 12 dopants in Si, Ge, GaAs and diamond by 20% on average, the pressure shifts of 16 levels in Si, Ge, GaAs and InP by 19%, and the traceless dipoles of 6 defects in Si and diamond by 26%, with every clear sign right. Most of those levels' shifts are largely the band's own. No other host was checked, and so no oxide or nitride."], "members": [{"member": "Nb on a site of Zr", "HSE06": 9.1, "DD-r²SCAN": 9.3, "r²SCAN": 9.5}, {"member": "Ta on a site of Zr", "HSE06": 8.5, "DD-r²SCAN": 8.7, "r²SCAN": 8.6}], "agreement": {"margin": 0.7, "all methods": {"on_each_member's_sign": {"agree": 2, "disagree": 0}, "on_each_pair's_order": {"agree": 0, "disagree": 0, "too_close_to_tell": 1}}, "DD-r²SCAN against HSE06": {"on_each_member's_sign": {"agree": 2, "disagree": 0}, "on_each_pair's_order": {"agree": 0, "disagree": 0, "too_close_to_tell": 1}, "mean_difference": 0.2, "mean_absolute_difference_as_percent_of_the_mean_size": 2.3, "mean_absolute_difference_in_changes_between_members_as_percent_of_their_mean_size": null}, "r²SCAN against HSE06": {"on_each_member's_sign": {"agree": 2, "disagree": 0}, "on_each_pair's_order": {"agree": 0, "disagree": 0, "too_close_to_tell": 1}, "mean_difference": 0.25, "mean_absolute_difference_as_percent_of_the_mean_size": 2.8, "mean_absolute_difference_in_changes_between_members_as_percent_of_their_mean_size": null}}}]}